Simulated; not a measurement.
{"film": "amorphous InGaZnO₄ (cooled at 270 K/ps)", "defect": "one added F", "series": "Added F atoms in amorphous InGaZnO₄ (cooled at 270 K/ps), from site to site", "method": "Plane-wave PAW DFT in our DFT code, at the one k-point (¼, ¼, ¼) and at the film's own fixed lattice. r²SCAN found the structures, with the middle of a smooth cutoff at 330 eV in the searches and then at 540 eV. HSE06, DD-PBE0 and HISS are single points at those structures, at 510 eV. DD-PBE0 has 1/ε∞ = 0.279 of exact exchange, by the film's calculated ε∞, and HISS is a double range-separated hybrid. An even number of electrons was relaxed without spin, and then tested for a lower magnetic state in r²SCAN, but not in the hybrids. \"HSE06, relaxed\" is no single point, but has each structure converged again in HSE06. At each charge DFT relaxed starting structures about the site. Where a first round of those gave a form of the wanted sort, with an even number of electrons, a learned potential proposed more. The lowest form of that sort was taken, which needn't be the lowest in the cell. Where hops were searched, it then settled, step by step, into any lower minimum that it reaches with its charge kept, either over less than 0.2 eV or, if that minimum is no hop away, by a way no higher than its lowest hop. The film wasn't annealed about it. Only the ion F⁻ was searched, between the film's atoms or in the place of an O that it pushes out. The first starts lay within about 3.5 Å of the chosen O, and were followed wherever they relaxed to. A hop moves the defect by over 1.5 Å, or changes which anions are bonded to each other. It keeps its charge all the way, and in r²SCAN has a barrier back of at least 0.15 eV. Ways on which the charge leaves for a band weren't aimed at, and don't count. A move of under 2.5 Å counts only if the ion both loses a metal and gains one. Changing places with an O was hardly searched. A hop may only cross the void that it's in, and leaving that can take several times as much, so the lowest doesn't show how mobile it is. A hop's barrier is r²SCAN's highest saddle over the start, with no zero-point energy or correction for images. Where it has several, those within 0.1 eV of that one were tested too, and some lower ones, as where its prefactor is large. Its rate adds the waiting time over any of them that lengthens the wait by a quarter or more in some method. An untested one may still be the slowest. A rate is along that one way, and counts no time in any minimum but the start. A hop's end may fall further. A single hop may be undone, so these aren't the activation energies of diffusion. Climbing-image nudged elastic bands (NEBs) ran towards the likeliest neighbouring minima. A saddle was sought at each hump, and any that converged was relaxed down both sides, until saddles, or NEBs with no hump, joined the two ends, or a few rounds had run. The lowest hops found are given, with each sort of end in turn. Rates are from harmonic transition-state theory with quantum modes and no thermal expansion, times Skodje and Truhlar's tunnelling factor for a parabolic barrier. A prefactor is one saddle's rate divided by exp(−barrier/kT), so it includes the zero-point energy, which the barrier leaves out. Every method's rate has r²SCAN's prefactor, in which any other mode within 15 cm⁻¹ of zero counts as 15. The modes are the whole cell's, at the lower cutoff. Structures and charges are r²SCAN's. A way that was still unjoined after a few rounds of NEBs was dropped, unless those put it under every joined hop, in which case more were run. In, Ga and Zn count as bonded to O, F or N within 2.65, 2.35 and 2.5 Å, and to Cl within 0.35 more. Two anions are bonded within 2.1 Å, or 2.3 with Cl. A metal's count of O leaves out an added O₂. Its bond to O is broken or made if it passes that length by 0.15 Å on both sides.", "film's_making": "The film is modelled by 8 cubic, periodic and stoichiometric cells of 168 atoms, with no surface and no hydrogen of their own. A learned potential cooled each from a melt, at 270 K/ps from 1,900 to 700 K, at no pressure. r²SCAN relaxed the cells to zero pressure, though a cube keeps a shear stress of about 1 GPa, and aged them: it put a vacancy (neutral, and +2) or a proton at each O, or a hydride beside each metal atom, relaxed, undid that and relaxed again, and kept any form that was over 0.04 eV lower with no O–O or metal–metal bond. A wider search can still find lower ones. A sputtered or ALD film isn't made so, and its structure may differ.", "known_errors": "At 14 sites of seven such defects in two compositions, r²SCAN's search was repeated with about twice the starts and paths. Two, of F and Cl in an O's place, found lower starts and hadn't ended. Of the others' 14 lowest barriers, eight stayed within 0.05 eV, and six fell, by 3 to 23%, so a lower hop is often missed. Converged again in cells four times as large, in r²SCAN at the lower cutoff, 13 barriers moved by 0.06 eV (root mean square; 4% of their mean), and one of them by about 20%. Another, which moves 26 atoms, didn't converge there. At the same structures, 94 r²SCAN barriers, none of them O₂'s, differed in VASP by 0.05 eV (root mean square; 4% of their mean), and the oxide ion's by 9%. Against the RPA at the same structures, 131 barriers of F, Cl, N₂ and the oxide ion differed by 8% in r²SCAN, 4% in HSE06, 5% in DD-PBE0 and 14% in HISS (root mean squares, over their mean of 1.3 eV). These defects' prefactors weren't tested, and nor was the harmonic approximation.", "lab_check": "We know of no measured barrier or rate that is surely this defect's, so these values are unchecked.", "cell": {"atoms": "In24 Ga24 Zn24 O96", "side_Å": 12.96, "film's_density_g/cm³": 5.75}, "site": "cell 8, site 125, an O that was chosen at random, apart from its cell's others, though its defect then led to a lower form of the cell", "charges": [{"charge": "−1", "start": {"it_is": "a fluoride ion", "its_anions": [{"atom": "F", "its_metals_(and_how_many_O_each_has)": "In at 2.22 Å (4 O), In at 2.29 Å (5 O), In at 2.30 Å (4 O)", "Bader_charge_e": -0.82}]}, "search": "21 relaxations at neighbouring places, 21 NEBs and 23 saddles, some of which may be the same", "hops": [{"hop": "F moves to another place", "its_move_Å": 4.54, "its_metals": {"kept": "none", "lost": "In3", "gained": "InGa"}, "saddles_on_the_way": 2, "film's_change": {"furthest_move": "F by 4.54 Å", "move_over_0.5_Å": "1 F, 2 Zn and 2 O", "bonds_broken": "3 Zn–O", "bonds_made": "1 Zn–O"}, "saddle": {"its_unstable_mode_moves_most": "F", "its_anions": [{"atom": "F", "its_metals_(and_how_many_O_each_has)": "Zn at 1.99 Å (3 O), In at 2.08 Å (4 O)", "Bader_charge_e": -0.81}], "atoms_within_3.5_Å_of_the_moving_F_xyz": "F 0.00 0.00 0.00; Zn -1.20 -0.58 1.48; In 1.72 1.03 -0.56; O 2.48 -0.06 1.06; O -1.85 -1.97 0.26; O -1.31 0.16 -2.43; O -2.64 0.50 0.88; O 1.70 -0.23 -2.29; O 0.54 2.66 -0.94; In -2.74 -0.65 -1.11; O -0.15 -0.49 3.02; Zn -0.80 2.02 -2.21; Ga -0.71 -3.28 -0.07; Ga 0.22 -0.16 -3.36; O 0.83 -3.11 1.01", "imaginary_wavenumber_cm⁻¹": 63}, "end": {"it_is": "a fluoride ion", "its_anions": [{"atom": "F", "its_metals_(and_how_many_O_each_has)": "Ga at 1.92 Å (4 O), In at 2.37 Å (5 O)", "Bader_charge_e": -0.81}]}, "end_over_the_start_eV": {"r²SCAN": 0.14, "HSE06": 0.06, "DD-PBE0": 0.06, "HISS": 0.04, "HSE06, relaxed": 0.06}, "barrier_eV": {"r²SCAN": 0.56, "HSE06": 0.49, "DD-PBE0": 0.5, "HISS": 0.52, "HSE06, relaxed": 0.5}, "barrier's_range_across_methods": {"eV": 0.07, "percent_of_their_mean": 15}, "zero-point_change_eV": 0.01, "rates": {"100 °C": {"prefactor_THz": 0.53, "log10_of_the_rate_per_second": {"r²SCAN": 4.1, "HSE06": 5.1, "DD-PBE0": 5.0, "HISS": 4.6, "HSE06, relaxed": 5.0}, "range_in_decades": 1.0}, "250 °C": {"prefactor_THz": 0.54, "log10_of_the_rate_per_second": {"r²SCAN": 6.3, "HSE06": 7.0, "DD-PBE0": 6.9, "HISS": 6.7, "HSE06, relaxed": 6.9}, "range_in_decades": 0.7}, "400 °C": {"prefactor_THz": 0.55, "log10_of_the_rate_per_second": {"r²SCAN": 7.5, "HSE06": 8.1, "DD-PBE0": 8.0, "HISS": 7.8, "HSE06, relaxed": 8.0}, "range_in_decades": 0.6}}}, {"hop": "F moves to another place", "its_move_Å": 3.3, "its_metals": {"kept": "none", "lost": "In3", "gained": "InGa"}, "saddles_on_the_way": 1, "film's_change": {"furthest_move": "F by 3.30 Å", "move_over_0.5_Å": "1 F and 1 O", "bonds_broken": "1 Zn–O"}, "saddle": {"its_unstable_mode_moves_most": "F", "its_anions": [{"atom": "F", "its_metals_(and_how_many_O_each_has)": "In at 2.21 Å (5 O)", "Bader_charge_e": -0.83}], "atoms_within_3.5_Å_of_the_moving_F_xyz": "F 0.00 0.00 0.00; In -0.69 -1.70 1.23; O 0.53 -2.62 -0.22; O -1.68 -0.05 2.13; O 2.68 0.17 0.58; In 2.28 -1.56 -0.34; Ga -2.15 1.44 1.21; Zn -0.34 -2.22 -1.84; In 2.28 2.02 -0.30; Zn 1.98 0.03 2.35; O -1.70 -1.09 -2.51; O 0.71 -1.45 2.87; O -2.89 1.58 -0.47; O 0.71 2.99 -1.32", "imaginary_wavenumber_cm⁻¹": 65}, "end": {"it_is": "a fluoride ion", "its_anions": [{"atom": "F", "its_metals_(and_how_many_O_each_has)": "Ga at 1.99 Å (4 O), In at 2.29 Å (5 O)", "Bader_charge_e": -0.81}]}, "end_over_the_start_eV": {"r²SCAN": 0.71, "HSE06": 0.69, "DD-PBE0": 0.74, "HISS": 0.86, "HSE06, relaxed": 0.67}, "barrier_eV": {"r²SCAN": 0.94, "HSE06": 0.95, "DD-PBE0": 1.0, "HISS": 1.17, "HSE06, relaxed": 0.95}, "barrier's_range_across_methods": {"eV": 0.23, "percent_of_their_mean": 23}, "zero-point_change_eV": -0.06, "rates": {"100 °C": {"prefactor_THz": 420.0, "log10_of_the_rate_per_second": {"r²SCAN": 1.9, "HSE06": 1.8, "DD-PBE0": 1.1, "HISS": -1.2, "HSE06, relaxed": 1.9}, "range_in_decades": 3.2}, "250 °C": {"prefactor_THz": 350.0, "log10_of_the_rate_per_second": {"r²SCAN": 5.5, "HSE06": 5.4, "DD-PBE0": 4.9, "HISS": 3.2, "HSE06, relaxed": 5.4}, "range_in_decades": 2.3}, "400 °C": {"prefactor_THz": 320.0, "log10_of_the_rate_per_second": {"r²SCAN": 7.5, "HSE06": 7.4, "DD-PBE0": 7.0, "HISS": 5.7, "HSE06, relaxed": 7.4}, "range_in_decades": 1.8}}}], "barriers_of_the_other_hops_that_were_found,_in_r²SCAN_at_the_lower_cutoff_eV": [1.05, 1.08, 1.53, 1.55, 1.66, 2.03]}], "note_on_the_runs": "A run of rough relaxations has up to four, with the time of all and the steps of the longest.", "run_times": ["rough r²SCAN relaxations of a search, in our DFT code, 18 runs (169 atoms): 138 to 3,154 s each on 4 vCPUs (AMD EPYC, Intel Xeon).", "rough r²SCAN bands, with their saddles and descents, in our DFT code, 55 runs (169 atoms): 167 to 9,820 s each on 4 vCPUs (AMD EPYC, Intel Xeon).", "r²SCAN saddle search and single point, in our DFT code, 2 runs (169 atoms): 242 to 329 s each on 8 vCPUs (AMD EPYC, Intel Xeon).", "single points in HSE06, DD-PBE0, HISS, with the search for lower states, in our DFT code, 4 runs (169 atoms): 45 to 49 s each on one H100.", "HSE06 saddle search and single point, in our DFT code, 2 runs (169 atoms): 29 to 37 s each on one H100.", "r²SCAN relaxation and single point, in our DFT code, 2 runs (169 atoms): 287 to 289 s each on 8 vCPUs (Intel Xeon).", "HSE06 relaxation and single point, in our DFT code, 2 runs (169 atoms): 26 to 31 s each on one H100.", "the whole cell's rough r²SCAN force constants, by finite differences, in our DFT code, 3 runs (169 atoms): 205 to 224 s each on one H100."]}